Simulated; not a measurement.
{"material": "Nb3Al", "structure_type": "A15", "space_group": "Pm-3n (223)", "method": "Plane-wave PAW DFT, on a perfect, fully ordered crystal. r²SCAN, PBEsol and RPBE each relaxed it at 0 K within its space group, and searched its primitive cell for a lower electronic or magnetic state. Each keeps its own lattice. The main method is r²SCAN, whose lattice and moments any further method takes, with no such search. Spin–orbit coupling is left out unless it's named. The values are thermal means at 295 K over the interpolated bands' Fermi surface, of both spins. ρλ is the resistivity times the mean free path if every state has the same path, and at equal specularity and reflection a lower one usually means that walls and grain boundaries cost less. Its mean is that of the mean conductivity. The ballistic conductance is per area of the named plane. Sheets are counted in the double-zone scheme where the space group sticks bands together. A separate HSE06 run did search for a lower state, and the doubts give its result. These values have no lab check of their own.", "conventional_cell_by_method": {"r²SCAN": {"a_A": 5.1843}, "PBEsol": {"a_A": 5.144}, "RPBE": {"a_A": 5.2273}}, "primitive_cell_in_r²SCAN": {"vectors_A": [[5.1843, 0.0, 0.0], [0.0, 5.1843, 0.0], [0.0, 0.0, 5.1843]], "fractional_sites": [["Al", 0.0, 0.0, 0.0], ["Al", 0.5, 0.5, 0.5], ["Nb", 0.25, 0.0, 0.5], ["Nb", 0.75, 0.0, 0.5], ["Nb", 0.0, 0.5, 0.25], ["Nb", 0.0, 0.5, 0.75], ["Nb", 0.5, 0.75, 0.0], ["Nb", 0.5, 0.25, 0.0]]}, "doubts": ["Some of these results are doubtful; see the notes after them."], "by_method": {"r²SCAN": {"rho_lambda_1e-16_ohm_m2": 7.54, "ballistic_conductance_1e15_S_m2": {"(001)": 0.944, "(110)": 1.0, "(111)": 1.02, "mean over all planes": 0.995}, "area_of_both_spins_per_A2": 40.5, "mean_speed_1e5_m_s": 3.03, "states_per_eV_and_atom": 1.7}, "PBEsol": {"rho_lambda_1e-16_ohm_m2": 7.62, "ballistic_conductance_1e15_S_m2": {"(001)": 0.945, "(110)": 0.992, "(111)": 0.999, "mean over all planes": 0.984}, "area_of_both_spins_per_A2": 40.1, "mean_speed_1e5_m_s": 3.02, "states_per_eV_and_atom": 1.64}, "RPBE": {"rho_lambda_1e-16_ohm_m2": 7.57, "ballistic_conductance_1e15_S_m2": {"(001)": 0.948, "(110)": 0.998, "(111)": 1.01, "mean over all planes": 0.991}, "area_of_both_spins_per_A2": 40.4, "mean_speed_1e5_m_s": 2.8, "states_per_eV_and_atom": 1.87}, "r²SCAN with spin–orbit coupling": {"rho_lambda_1e-16_ohm_m2": 8.06, "ballistic_conductance_1e15_S_m2": {"(001)": 0.884, "(110)": 0.938, "(111)": 0.95, "mean over all planes": 0.93}, "area_of_both_spins_per_A2": 37.9, "mean_speed_1e5_m_s": 2.93, "states_per_eV_and_atom": 1.66}, "LAK": {"rho_lambda_1e-16_ohm_m2": 7.38, "ballistic_conductance_1e15_S_m2": {"(001)": 0.957, "(110)": 1.02, "(111)": 1.05, "mean over all planes": 1.02}, "area_of_both_spins_per_A2": 41.4, "mean_speed_1e5_m_s": 3.0, "states_per_eV_and_atom": 1.76}, "TASK": {"rho_lambda_1e-16_ohm_m2": 7.92, "ballistic_conductance_1e15_S_m2": {"(001)": 0.898, "(110)": 0.954, "(111)": 0.969, "mean over all planes": 0.947}, "area_of_both_spins_per_A2": 38.6, "mean_speed_1e5_m_s": 3.26, "states_per_eV_and_atom": 1.51}, "HSE06": {"rho_lambda_1e-16_ohm_m2": 7.52, "ballistic_conductance_1e15_S_m2": {"(001)": 0.932, "(110)": 1.01, "(111)": 1.03, "mean over all planes": 0.998}, "area_of_both_spins_per_A2": 40.7, "mean_speed_1e5_m_s": 3.45, "states_per_eV_and_atom": 1.51}}, "mean_rho_lambda": {"range_across_methods_as_percent_of_their_mean": 8.9, "over_copper's_in_the_same_functional": {"r²SCAN": 1.15, "PBEsol": 1.17, "RPBE": 1.09, "r²SCAN with spin–orbit coupling": 1.22, "LAK": 1.12, "TASK": 1.2, "HSE06": 1.14}}, "sheets_in_r²SCAN_at_0_K_with_at_least_1_percent_of_the_area": [{"copies": 1, "form": "open", "percent_of_the_area": 25.0, "mean_speed_1e5_m_s": 2.87}, {"copies": 1, "form": "closed, around electrons", "percent_of_the_area": 22.0, "mean_speed_1e5_m_s": 2.58}, {"copies": 1, "form": "open", "percent_of_the_area": 12.0, "mean_speed_1e5_m_s": 2.61}, {"copies": 3, "form": "closed, around electrons", "percent_of_the_area": 17.0, "mean_speed_1e5_m_s": 3.85}, {"copies": 3, "form": "closed, around electrons", "percent_of_the_area": 8.2, "mean_speed_1e5_m_s": 3.54}, {"copies": 3, "form": "closed, around holes", "percent_of_the_area": 4.9, "mean_speed_1e5_m_s": 3.41}, {"copies": 1, "form": "closed, around electrons", "percent_of_the_area": 1.4, "mean_speed_1e5_m_s": 3.57}, {"copies": 3, "form": "closed, around holes", "percent_of_the_area": 2.7, "mean_speed_1e5_m_s": 3.2}, {"copies": 8, "form": "closed, around electrons", "percent_of_the_area": 5.9, "mean_speed_1e5_m_s": 2.38}], "percent_of_the_projected_states_within_0.1_eV_of_the_Fermi_level_in_r²SCAN": {"Al s": 1, "Al p": 8, "Al d": 1, "Nb s": 5, "Nb p": 4, "Nb d": 82}, "notes_on_the_results": {"doubts": ["In r²SCAN, PBEsol, RPBE and r²SCAN with spin–orbit coupling the program warned that its phonons hadn't converged with their meshes.", "Its lattice has imaginary harmonic phonons at 295 K in r²SCAN, PBEsol, RPBE and r²SCAN with spin–orbit coupling, of up to 17i meV. Whether the real crystal keeps this structure wasn't calculated.", "In HSE06 the program warned of a possible lower state, with a gap or unpaired spins, though true metals can get that warning too. A search of the primitive cell found one 4.4 meV an atom lower, with moments of up to 0.42 µB. All other HSE06 values here are of the higher state. In HSE06 the lower one's mean ρλ is 10.9e-16 Ω m², or 1.45 times the higher one's. Hybrids tend to overstate metals' magnetism, and no finer mesh was tried, so the real crystal may have no such state."]}, "run_times": ["r²SCAN relaxation of the crystal, with a search for lower electronic states, in the DFT code (8 atoms): 46 s on 16 vCPUs (AMD EPYC).", "PBEsol relaxation of the crystal, with a search for lower electronic states, in the DFT code (8 atoms): 31 s on 32 vCPUs (AMD EPYC).", "RPBE relaxation of the crystal, with a search for lower electronic states, in the DFT code (8 atoms): 36 s on 32 vCPUs (Intel Xeon).", "r²SCAN Fermi surface, in the DFT code (8 atoms): 18 s on 16 vCPUs (AMD EPYC).", "PBEsol Fermi surface, in the DFT code (8 atoms): 11 s on 16 vCPUs (AMD EPYC).", "RPBE Fermi surface, in the DFT code (8 atoms): 9 s on 16 vCPUs (AMD EPYC).", "r²SCAN with spin–orbit coupling Fermi surface, in the DFT code (8 atoms): 24 s on 16 vCPUs (AMD EPYC).", "LAK Fermi surface, in the DFT code (8 atoms): 17 s on 16 vCPUs (AMD EPYC).", "TASK Fermi surface, in the DFT code (8 atoms): 14 s on 16 vCPUs (AMD EPYC).", "HSE06 Fermi surface, in the DFT code (8 atoms): 27 s on 16 vCPUs (AMD EPYC).", "HSE06 Fermi surface after a search for lower electronic states, in the DFT code (8 atoms): 713 s on 16 vCPUs (Intel Xeon)."]}